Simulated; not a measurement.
{"series": "Adsorption of the hydrogen halides on hydroxylated monoclinic HfO₂(-111), with 2.3 terminal OH and 2.3 bridging OH per nm²", "what_changes": "the halogen", "about": "These values are gathered from the members' own records, and the series may have further members that aren't given here. A pair of members is compared in the methods that have both. The methods disagree on it if two put it in opposite orders, each by more than any stated margin, and it's otherwise too close to tell if one is within that margin. Signs are counted likewise. A percentage is null where the mean size is within the margin. Agreement between methods doesn't show that they're right.", "quantities": [{"quantity": "adsorption energy, in eV", "methods_and_checks": ["Plane-wave PAW DFT, with one adsorbate in a periodic slab's cell. A learned potential proposed the poses, r²SCAN+rVV10 relaxed the best, and the other functionals took its lowest structure, which they relaxed again on metals and left as it was elsewhere, so another form may be lower in them. Each value is for the lowest structure found in which the adsorbate stays whole, counted from the clean slab and the free adsorbate, and is negative for binding. A member that reacted in every start, or in effect in its lowest structure, is missing. Reactions weren't searched for and no barrier was calculated, so a member with no remark on a lower product may be only metastable too. Members can also differ in their cell, as each one's coverage shows, and unlike surfaces in their slab's thickness and in how fully they're ended."], "members": [{"member": "HF", "note": "0.8 per nm²; F bonded to the surface's Hf at 2.30 Å, hydrogen-bonded; the search also met a lower product of a reaction, at -1.87 eV in r²SCAN+rVV10; its class is unchecked against measurements", "r²SCAN+rVV10": -0.77, "rev-vdW-DF2": -0.61, "RPBE-D3": -0.44, "HSE06-D3": -0.64, "ωB97M-V": -0.69}, {"member": "HCl", "note": "0.8 per nm²; Cl bonded to the surface's Hf at 3.02 Å, hydrogen-bonded; the search also met a lower product of a reaction, at -1.68 eV in r²SCAN+rVV10; its class is unchecked against measurements", "r²SCAN+rVV10": -0.61, "rev-vdW-DF2": -0.51, "RPBE-D3": -0.47, "HSE06-D3": -0.6, "ωB97M-V": -0.59}, {"member": "HBr", "note": "0.8 per nm²; Br bonded to the surface's Hf at 3.20 Å, hydrogen-bonded; the search also met a lower product of a reaction, at -1.86 eV in r²SCAN+rVV10; its class is unchecked against measurements", "r²SCAN+rVV10": -0.62, "rev-vdW-DF2": -0.52, "RPBE-D3": -0.5, "HSE06-D3": -0.64, "ωB97M-V": -0.55}, {"member": "HI", "note": "0.8 per nm²; I bonded to the surface's Hf at 3.34 Å; the search also met a lower product of a reaction, at -1.68 eV in r²SCAN+rVV10; its class is unchecked against measurements", "r²SCAN+rVV10": -0.56, "rev-vdW-DF2": -0.46, "RPBE-D3": -0.43, "HSE06-D3": -0.65, "ωB97M-V": -0.58}], "agreement": {"margin": 0.05, "all methods": {"on_each_member's_sign": {"agree": 4, "disagree": 0}, "on_each_pair's_order": {"agree": 0, "disagree": 1, "too_close_to_tell": 5}}, "rev-vdW-DF2 against r²SCAN+rVV10": {"on_each_member's_sign": {"agree": 4, "disagree": 0}, "on_each_pair's_order": {"agree": 4, "disagree": 0, "too_close_to_tell": 2}, "mean_difference": 0.115, "mean_absolute_difference_as_percent_of_the_mean_size": 18.0, "mean_absolute_difference_in_changes_between_members_as_percent_of_their_mean_size": 28.1}, "RPBE-D3 against r²SCAN+rVV10": {"on_each_member's_sign": {"agree": 4, "disagree": 0}, "on_each_pair's_order": {"agree": 1, "disagree": 1, "too_close_to_tell": 4}, "mean_difference": 0.18, "mean_absolute_difference_as_percent_of_the_mean_size": 28.1, "mean_absolute_difference_in_changes_between_members_as_percent_of_their_mean_size": 100.0}, "HSE06-D3 against r²SCAN+rVV10": {"on_each_member's_sign": {"agree": 4, "disagree": 0}, "on_each_pair's_order": {"agree": 0, "disagree": 0, "too_close_to_tell": 6}, "mean_difference": 0.0075, "mean_absolute_difference_as_percent_of_the_mean_size": 9.8, "mean_absolute_difference_in_changes_between_members_as_percent_of_their_mean_size": 107.8}, "ωB97M-V against r²SCAN+rVV10": {"on_each_member's_sign": {"agree": 4, "disagree": 0}, "on_each_pair's_order": {"agree": 3, "disagree": 0, "too_close_to_tell": 3}, "mean_difference": 0.0375, "mean_absolute_difference_as_percent_of_the_mean_size": 7.4, "mean_absolute_difference_in_changes_between_members_as_percent_of_their_mean_size": 54.7}}}]}